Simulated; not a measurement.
{"series": "Pairs of Mn on a site of Ga with a defect between the sites in wurtzite GaN, at the charge 0", "what_changes": "the partner", "about": "These values are gathered from the members' own records, and the series may have further members that aren't given here. A pair of members is compared in the methods that have both. The methods disagree on it if two put it in opposite orders, each by more than any stated margin, and it's otherwise too close to tell if one is within that margin. Signs are counted likewise. A percentage is null where the mean size is within the margin. Agreement between methods doesn't show that they're right.", "quantities": [{"quantity": "the relaxation volume, in Å³", "methods_and_checks": ["Plane-wave PAW DFT, from supercells' stresses, with each method on its own lattice. Against measurements, and as a share of their mean size, HSE06 missed the volumes of 12 dopants in Si, Ge, GaAs and diamond by 20% on average, the pressure shifts of 16 levels in Si, Ge, GaAs and InP by 19%, and the traceless dipoles of 6 defects in Si and diamond by 26%, with every clear sign right. Most of those levels' shifts are largely the band's own. No other host was checked, and so no oxide or nitride."], "members": [{"member": "an interstitial F", "HSE06": 6.9, "DD-r²SCAN": 7.0, "r²SCAN": 6.8}, {"member": "an interstitial H", "HSE06": 9.2, "DD-r²SCAN": 9.2, "r²SCAN": 8.9}, {"member": "an interstitial Li", "HSE06": 8.2, "DD-r²SCAN": 8.3, "r²SCAN": 8.1}, {"member": "an interstitial N", "HSE06": 12.0, "DD-r²SCAN": 12.2, "r²SCAN": 11.0}], "agreement": {"margin": 0.7, "all methods": {"on_each_member's_sign": {"agree": 4, "disagree": 0}, "on_each_pair's_order": {"agree": 6, "disagree": 0}}, "DD-r²SCAN against HSE06": {"on_each_member's_sign": {"agree": 4, "disagree": 0}, "on_each_pair's_order": {"agree": 6, "disagree": 0}, "mean_difference": 0.1, "mean_absolute_difference_as_percent_of_the_mean_size": 1.1, "mean_absolute_difference_in_changes_between_members_as_percent_of_their_mean_size": 3.7}, "r²SCAN against HSE06": {"on_each_member's_sign": {"agree": 4, "disagree": 0}, "on_each_pair's_order": {"agree": 6, "disagree": 0}, "mean_difference": -0.375, "mean_absolute_difference_as_percent_of_the_mean_size": 4.1, "mean_absolute_difference_in_changes_between_members_as_percent_of_their_mean_size": 17.8}}}]}